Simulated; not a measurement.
{"material": "Fd-3m C(110) on I23 Bi₁₂GeO₂₀(110)", "family": "junctions of semiconductors and insulators", "design": {"substrate": "Bi12GeO20", "film": "C", "fit": 1}, "method": "One abrupt interface between two stoichiometric slabs in vacuum, at 0 K, with the film strained to the substrate. Indices are on the axes of each space group's standard setting. Each crystal was relaxed beforehand in r²SCAN+rVV10 in VASP. The learned potential PET-MAD ranked its faces and endings, and with D3 chose the arrangement, and but for magnetic metals and some other magnets set the film's thinning and inner displacements and each slab's far face, which DFT holds as they are. r²SCAN+rVV10 in our DFT code (PAW, 480 eV, dipole correction) relaxed up to 6 Å on each side of the interface, and the same atoms of each slab alone, for up to three pairs of endings. The values are those of the pair with the highest work of separation less the cost of its two cuts, which is the potential's less what the bare slabs gain in DFT. Band edges are those of the unstrained bulk crystals in HSE06, plus any spin–orbit shift, lined up by the atoms' potentials in each slab's middle, and followed to the interface along any field there. The spin–orbit shifts of Bi₁₂GeO₂₀ are HSE06's own, on that build. They're how far the whole zone's edges move, against the mean potential, when the coupling is turned on.", "check_against_measurements": {"summary": "The valence offsets were compared with published measurements on 103 pairs, whatever face was measured, and the conduction offsets on 40, many of them derived from measured gaps. They were 0.91 and 0.93 eV off (root mean square). Half of the valence offsets were within 0.38 eV, but 19 missed by over 1 eV, and the worst by 3.9 eV. Sorted afterwards, those with a face that is said to be made neutral by a partly filled plane, or with a warning of a field, did no better than predicting no change, and those with a gap of over 6 eV were about 1.2 eV off. The work and the dipole are unchecked. About a fifth of the library was added after this comparison: most of its magnets, ordered alloys and semimetals, every crystal of over 24 atoms, and those with Pr, Nd or a noble gas.", "properties": {"valence offset": {"bar": "missed, with a mean error in a change of 0.92 eV, against a bar of 0.35 and 1.76 for predicting no change", "least_change_taken_as_resolved": "0.95 eV"}, "conduction offset": {"bar": "missed, with a mean error in a change of 0.70 eV, against a bar of 0.35 and 1.42 for predicting no change", "least_change_taken_as_resolved": "0.95 eV"}}}, "known_limit": "Our DFT code often warns that a k-mesh, which is shifted off Γ, lacks the crystal's symmetry. For 107 bulk crystals with that warning, the HSE06 gaps were within 0.1 eV of VASP's. Its effect on the slabs is untested.", "warnings": ["Only those faces of Bi₁₂GeO₂₀ that have small cells were tried, so it may have one of lower energy.", "Nothing tests how far the two crystals would react in time, or whether this interface could be grown. Other faces, endings or oxygen contents can give very different values."], "caution": "Some of these results are doubtful; see the notes after them.", "substrate": {"formula": "Bi12GeO20", "space_group": "I23", "lattice_lengths_A": [10.113, 10.113, 10.113], "face": "(110)", "cells_in_the_ending": 1, "outer_planes_before_relaxing": "Bi, O₄ at 0.9 Å, Bi₂ at 1.3 Å, O₂ at 1.8 Å (the cut goes through a plane of Bi₂, and leaves it partly filled, with Bi)", "on_the_relaxed_bare_face": "each element's outermost atom lies at a depth of 0.0 Å for Bi, 0.3 Å for O and 3.3 Å for Ge", "hse06_gap_eV": 3.22, "r2scan_rvv10_gap_without_spin_orbit_coupling_eV": 2.82, "spin_orbit_coupling_included": true, "bare_ionisation_energy_eV": null, "bare_electron_affinity_eV": null}, "film": {"formula": "C", "space_group": "Fd-3m", "lattice_lengths_A": [3.559, 3.559, 3.559], "face": "(110)", "cells_in_the_ending": 1, "outer_planes_before_relaxing": "C₂, C₂ at 1.3 Å, C₂ at 2.5 Å", "note": "The lattice lengths are the unstrained crystal's, and the bare levels the strained film's.", "hse06_gap_eV": 5.3, "r2scan_rvv10_gap_without_spin_orbit_coupling_eV": 4.34, "spin_orbit_coupling_included": false, "bare_ionisation_energy_eV": null, "bare_electron_affinity_eV": null}, "fit": "8 cells of C(110) on 1 of Bi₁₂GeO₂₀(110), with [1-12] along [1-1-1], in 72.3 Å² and 291 atoms; the film is strained by +0.5% and +0.5% in the plane and +0.1% along its normal", "values": {"valence_offset_eV": null, "conduction_offset_eV": null, "work_of_separation_J_per_m2": null, "shortest_distance_across_A": 1.36, "interface_dipole_eV": null, "alignment": null}, "standard_errors": {}, "definitions": {"valence_offset_eV": "The film's valence edge less the substrate's.", "conduction_offset_eV": "The film's conduction edge less the substrate's.", "work_of_separation_J_per_m2": "The energy to part the interface into two relaxed slabs, with the film still strained.", "shortest_distance_across_A": "The shortest distance between an atom of the substrate and one of the film.", "interface_dipole_eV": "How far joining raises the film's levels against the substrate's, from where a common vacuum level puts them."}, "search": ["Bi₁₂GeO₂₀ ends, before relaxing and in one cell of its face, in Bi, O₄ at 0.9 Å, Bi₂ at 1.3 Å, O₂ at 1.8 Å (the cut goes through a plane of Bi₂, and leaves it partly filled, with Bi)", "C ends, before relaxing and in one cell of its face, in C₂, C₂ at 1.3 Å, C₂ at 2.5 Å", "the far face of C, away from the interface, is capped with hydrogen, which the count of atoms includes"], "other_endings": [], "bonding": "shortest distance across 1.36 Å (C–O, the film's atom first); contacts within 1.17 times their covalent radii and 0.7 Å of both atoms' shortest: C–O 1.4 per nm² at 1.36 Å, C–Bi 2.8 per nm² at 2.46–2.60 Å", "structure": {"cell_A": [[8.758, 0.0, 0.0], [-2.919, 8.257, 0.0], [0.0, 0.0, 50.4]], "symbols": "Bi O O O O Bi Bi O O O Bi Bi Bi O Ge O O O O O Bi Bi Bi O O O Bi Bi O O O O Bi Bi O O O O Bi Bi O O O Bi Bi Bi O Ge O O O O O Bi Bi Bi O O O Bi Bi O O O O Bi Bi O O O O Bi Bi O O O Bi Bi Bi O Ge O O O O O Bi Bi Bi O O O Bi Bi O O O O Bi C C C C C C C C C C C C C C C C C C C C C C H H C C C C C C C C C C C C C C C C C C C C C C H H C C C C C C C C C C C C C C C C C C C C C C H H C C C C C C C C C C C C C C C C C C C C C C H H C C C C C C C C C C C C C C C C C C C C C C H H C C C C C C C C C C C C C C C C C C C C C C H H C C C C C C C C C C C C C C C C C C C C C C H H C C C C C C C C C C C C C C C C C C C C C C H H", "substrate_atoms": 99, "positions_from_the_learned_potential_A": [[3.99, 3.89, 7.07], [4.58, 6.09, 7.37], [2.21, 4.74, 7.67], [-1.0, 3.81, 7.76], [2.11, 8.01, 7.9], [6.62, 5.68, 8.21], [2.96, 0.21, 8.26], [3.49, 2.21, 8.42], [5.25, 4.15, 8.85], [0.71, 0.89, 9.02], [2.96, 6.45, 8.89], [0.62, 3.51, 9.01], [6.08, 2.1, 9.37], [0.5, 5.67, 9.54], [0.04, 0.05, 10.39], [7.04, 0.07, 10.43], [6.38, 6.57, 10.29], [3.36, 0.03, 10.36], [7.62, 3.2, 10.46], [5.09, 2.38, 11.24], [0.08, 6.32, 11.46], [2.97, 1.86, 11.54], [4.88, 4.93, 11.78], [0.63, 0.74, 11.9], [2.17, 6.31, 12.06], [0.75, 4.04, 12.29], [-0.93, 2.83, 12.59], [3.04, 8.07, 12.8], [6.61, 4.65, 12.95], [3.51, 0.58, 13.12], [3.69, 3.74, 13.17], [4.7, 6.64, 13.21], [-2.16, 7.54, 13.95], [1.99, 4.6, 14.02], [1.78, 2.51, 14.76], [8.13, 0.59, 14.8], [2.29, 7.63, 14.85], [-0.74, 3.65, 15.03], [3.67, 1.43, 15.17], [5.9, 4.19, 15.38], [6.43, 6.19, 15.71], [2.29, 0.03, 15.88], [3.51, 4.96, 16.11], [0.12, 2.15, 16.2], [3.67, 7.55, 16.42], [0.12, 6.29, 16.53], [6.43, 1.49, 16.71], [2.92, 4.13, 17.56], [1.15, 4.13, 17.56], [3.51, 2.46, 17.56], [6.35, 4.13, 17.56], [1.78, 7.36, 17.56], [-0.74, 6.56, 18.42], [5.9, 2.21, 18.59], [5.89, 5.98, 18.71], [1.99, 0.83, 18.92], [3.51, 4.96, 19.01], [-0.74, 2.17, 19.24], [3.69, 8.13, 19.42], [1.99, 6.96, 19.74], [0.12, 3.94, 19.95], [3.69, 0.52, 20.1], [6.43, 4.71, 20.27], [-2.15, 7.86, 20.32], [1.78, 2.51, 20.36], [3.67, 3.41, 21.1], [7.83, 0.47, 21.18], [4.7, 6.64, 21.91], [2.29, 4.72, 21.95], [-0.63, 3.5, 22.0], [2.18, 7.78, 22.18], [6.59, 5.55, 22.32], [2.98, 0.06, 22.53], [3.53, 2.05, 22.83], [5.27, 4.16, 23.14], [0.61, 0.84, 23.18], [3.05, 6.32, 23.37], [0.78, 3.41, 23.58], [5.96, 2.07, 23.6], [0.51, 5.58, 23.9], [0.0, 0.05, 24.65], [7.0, 0.0, 24.62], [-2.26, 6.66, 24.64], [0.5, 8.22, 24.7], [7.63, 3.03, 24.68], [5.1, 2.47, 25.49], [-0.15, 6.4, 25.71], [2.99, 1.72, 26.06], [5.01, 4.66, 25.9], [0.57, 0.89, 26.07], [2.15, 6.42, 26.54], [0.76, 3.93, 26.41], [-0.88, 2.72, 26.8], [2.96, 8.18, 27.46], [6.7, 4.54, 27.03], [3.84, 0.54, 27.57], [3.56, 3.73, 27.18], [3.74, 6.23, 28.6], [1.96, 4.83, 28.01], [5.68, 0.28, 42.42], [5.72, 1.8, 42.42], [4.97, 2.33, 41.2], [3.51, 1.81, 41.2], [5.7, 0.27, 39.94], [5.7, 1.81, 39.94], [4.97, 2.33, 38.69], [3.51, 1.81, 38.69], [5.7, 0.27, 37.43], [5.7, 1.81, 37.43], [4.97, 2.33, 36.17], [3.51, 1.81, 36.17], [5.7, 0.27, 34.91], [5.7, 1.81, 34.91], [4.97, 2.33, 33.65], [3.51, 1.81, 33.65], [5.7, 0.26, 32.39], [5.71, 1.81, 32.4], [4.95, 2.35, 31.12], [3.54, 1.79, 31.11], [5.62, 0.32, 29.89], [5.78, 1.77, 30.06], [3.26, 8.19, 43.33], [5.23, 2.15, 43.33], [1.3, 0.28, 42.42], [1.34, 1.8, 42.42], [0.59, 2.33, 41.2], [7.89, 1.81, 41.2], [1.32, 0.27, 39.94], [1.32, 1.81, 39.94], [0.59, 2.33, 38.69], [7.89, 1.81, 38.69], [1.32, 0.27, 37.43], [1.32, 1.81, 37.43], [0.59, 2.33, 36.17], [7.89, 1.81, 36.17], [1.32, 0.27, 34.91], [1.32, 1.81, 34.91], [0.59, 2.33, 33.65], [7.89, 1.81, 33.65], [1.31, 0.27, 32.4], [1.32, 1.81, 32.4], [0.56, 2.36, 31.11], [7.9, 1.81, 31.1], [1.23, 0.34, 30.08], [1.41, 1.76, 30.0], [-1.12, 8.19, 43.33], [0.85, 2.15, 43.33], [1.3, 6.47, 42.42], [1.34, 7.99, 42.42], [3.51, 0.27, 41.2], [-0.87, 8.0, 41.2], [1.32, 6.46, 39.94], [1.32, 8.01, 39.94], [3.51, 0.27, 38.69], [-0.87, 8.01, 38.69], [1.32, 6.46, 37.43], [1.32, 8.01, 37.43], [3.51, 0.27, 36.17], [-0.87, 8.01, 36.17], [1.32, 6.46, 34.91], [1.32, 8.01, 34.91], [3.51, 0.27, 33.65], [-0.87, 8.01, 33.65], [1.33, 6.45, 32.4], [1.33, 8.0, 32.41], [3.49, 0.27, 31.12], [-0.84, 7.98, 31.11], [1.23, 6.5, 29.95], [1.4, 7.92, 30.08], [1.8, 6.13, 43.33], [3.77, 0.08, 43.33], [4.22, 4.41, 42.42], [4.26, 5.93, 42.42], [3.51, 6.46, 41.2], [2.05, 5.94, 41.2], [4.24, 4.39, 39.94], [4.24, 5.94, 39.94], [3.51, 6.46, 38.69], [2.05, 5.94, 38.69], [4.24, 4.39, 37.43], [4.24, 5.94, 37.43], [3.51, 6.46, 36.17], [2.05, 5.94, 36.17], [4.24, 4.39, 34.91], [4.24, 5.94, 34.91], [3.51, 6.46, 33.65], [2.05, 5.94, 33.65], [4.24, 4.4, 32.42], [4.24, 5.95, 32.39], [3.51, 6.47, 31.11], [2.08, 5.92, 31.12], [4.17, 4.42, 30.04], [4.3, 5.9, 29.81], [4.71, 4.06, 43.33], [3.77, 6.28, 43.33], [5.68, 6.47, 42.42], [5.72, 7.99, 42.42], [7.89, 0.27, 41.2], [3.51, 8.0, 41.2], [5.7, 6.46, 39.94], [5.7, 8.01, 39.94], [7.89, 0.27, 38.69], [3.51, 8.01, 38.69], [5.7, 6.46, 37.43], [5.7, 8.01, 37.43], [7.89, 0.27, 36.17], [3.51, 8.01, 36.17], [5.7, 6.46, 34.91], [5.7, 8.01, 34.91], [7.89, 0.27, 33.65], [3.51, 8.01, 33.65], [5.69, 6.47, 32.4], [5.69, 8.01, 32.39], [7.86, 0.29, 31.09], [3.52, 7.99, 31.1], [5.65, 6.54, 30.04], [5.8, 7.94, 30.0], [6.17, 6.13, 43.33], [8.15, 0.08, 43.33], [-0.16, 4.41, 42.42], [-0.12, 5.93, 42.42], [-0.87, 6.46, 41.2], [6.43, 5.94, 41.2], [-0.14, 4.39, 39.94], [-0.14, 5.94, 39.94], [-0.87, 6.46, 38.69], [6.43, 5.94, 38.69], [-0.14, 4.39, 37.43], [-0.14, 5.94, 37.43], [-0.87, 6.46, 36.17], [6.43, 5.94, 36.17], [-0.14, 4.39, 34.91], [-0.14, 5.94, 34.91], [-0.87, 6.46, 33.65], [6.43, 5.94, 33.65], [-0.14, 4.39, 32.4], [-0.14, 5.94, 32.4], [-0.9, 6.47, 31.12], [6.44, 5.93, 31.12], [-0.21, 4.45, 29.95], [-0.06, 5.87, 30.1], [0.34, 4.06, 43.33], [-0.61, 6.28, 43.33], [2.76, 2.34, 42.42], [2.8, 3.87, 42.42], [2.05, 4.4, 41.2], [0.59, 3.88, 41.2], [2.78, 2.33, 39.94], [2.78, 3.88, 39.94], [2.05, 4.39, 38.69], [0.59, 3.88, 38.69], [2.78, 2.33, 37.43], [2.78, 3.88, 37.43], [2.05, 4.39, 36.17], [0.59, 3.88, 36.17], [2.78, 2.33, 34.91], [2.78, 3.88, 34.91], [2.05, 4.39, 33.65], [0.59, 3.88, 33.65], [2.77, 2.33, 32.4], [2.78, 3.87, 32.41], [2.05, 4.4, 31.14], [0.61, 3.86, 31.12], [2.68, 2.38, 30.08], [2.89, 3.81, 29.99], [3.26, 2.0, 43.33], [2.31, 4.21, 43.33], [7.14, 2.34, 42.42], [7.18, 3.87, 42.42], [6.43, 4.4, 41.2], [4.97, 3.88, 41.2], [7.16, 2.33, 39.94], [7.16, 3.88, 39.94], [6.43, 4.39, 38.69], [4.97, 3.88, 38.69], [7.16, 2.33, 37.43], [7.16, 3.88, 37.43], [6.43, 4.39, 36.17], [4.97, 3.88, 36.17], [7.16, 2.33, 34.91], [7.16, 3.88, 34.91], [6.43, 4.39, 33.65], [4.97, 3.88, 33.65], [7.16, 2.33, 32.4], [7.16, 3.87, 32.4], [6.4, 4.41, 31.12], [4.98, 3.87, 31.13], [7.05, 2.4, 29.97], [7.25, 3.81, 30.09], [7.63, 2.0, 43.33], [6.69, 4.21, 43.33]], "relaxed_positions_A": [[3.99, 3.89, 7.07], [4.58, 6.09, 7.37], [2.21, 4.74, 7.67], [-1.0, 3.81, 7.76], [2.11, 8.01, 7.9], [6.62, 5.68, 8.21], [2.96, 0.21, 8.26], [3.49, 2.21, 8.42], [5.25, 4.15, 8.85], [0.71, 0.89, 9.02], [2.96, 6.45, 8.89], [0.62, 3.51, 9.01], [6.08, 2.1, 9.37], [0.5, 5.67, 9.54], [0.04, 0.05, 10.39], [7.04, 0.07, 10.43], [6.38, 6.57, 10.29], [3.36, 0.03, 10.36], [7.62, 3.2, 10.46], [5.09, 2.38, 11.24], [0.08, 6.32, 11.46], [2.97, 1.86, 11.54], [4.88, 4.93, 11.78], [0.63, 0.74, 11.9], [2.17, 6.31, 12.06], [0.75, 4.04, 12.29], [-0.93, 2.83, 12.59], [3.04, 8.07, 12.8], [6.61, 4.65, 12.95], [3.51, 0.58, 13.12], [3.69, 3.74, 13.17], [4.7, 6.64, 13.21], [-2.16, 7.54, 13.95], [1.99, 4.6, 14.02], [1.78, 2.51, 14.76], [8.13, 0.59, 14.8], [2.29, 7.63, 14.85], [-0.74, 3.65, 15.03], [3.67, 1.43, 15.17], [5.9, 4.19, 15.38], [6.43, 6.19, 15.71], [2.29, 0.03, 15.88], [3.51, 4.96, 16.11], [0.12, 2.15, 16.2], [3.67, 7.55, 16.42], [0.12, 6.29, 16.53], [6.43, 1.49, 16.71], [2.92, 4.13, 17.56], [1.15, 4.13, 17.56], [3.51, 2.46, 17.56], [6.35, 4.13, 17.56], [1.78, 7.36, 17.56], [-0.74, 6.56, 18.42], [5.9, 2.21, 18.59], [5.89, 5.98, 18.71], [1.99, 0.83, 18.92], [3.51, 4.96, 19.01], [-0.74, 2.17, 19.24], [3.69, 8.13, 19.42], [1.99, 6.96, 19.74], [0.12, 3.94, 19.95], [3.69, 0.52, 20.1], [6.43, 4.71, 20.27], [-2.15, 7.86, 20.32], [1.78, 2.51, 20.36], [3.67, 3.41, 21.1], [7.83, 0.47, 21.18], [4.7, 6.64, 21.91], [2.29, 4.72, 21.95], [-0.63, 3.5, 22.0], [2.18, 7.78, 22.18], [6.59, 5.55, 22.32], [2.98, 0.06, 22.53], [3.54, 2.05, 22.83], [5.27, 4.17, 23.15], [0.6, 0.83, 23.17], [3.04, 6.32, 23.36], [0.8, 3.43, 23.56], [5.97, 2.08, 23.59], [0.49, 5.59, 23.89], [0.01, 0.06, 24.65], [7.0, 0.02, 24.63], [-2.25, 6.66, 24.65], [0.5, 8.22, 24.68], [7.66, 3.01, 24.65], [5.14, 2.46, 25.49], [-0.16, 6.4, 25.72], [3.0, 1.74, 26.01], [5.02, 4.67, 25.88], [0.62, 0.9, 26.06], [2.19, 6.41, 26.52], [0.82, 3.89, 26.33], [-0.85, 2.73, 26.75], [2.91, 8.18, 27.44], [6.77, 4.59, 26.92], [3.8, 0.52, 27.48], [3.63, 3.73, 27.21], [3.72, 6.24, 28.65], [1.98, 4.8, 27.98], [5.67, 0.26, 42.49], [5.71, 1.79, 42.49], [4.96, 2.32, 41.26], [3.5, 1.8, 41.26], [5.69, 0.25, 40.01], [5.69, 1.8, 40.01], [4.96, 2.32, 38.75], [3.5, 1.8, 38.75], [5.69, 0.25, 37.49], [5.69, 1.8, 37.49], [4.96, 2.32, 36.24], [3.5, 1.8, 36.24], [5.69, 0.25, 34.98], [5.69, 1.8, 34.98], [4.96, 2.32, 33.72], [3.5, 1.8, 33.72], [5.69, 0.24, 32.45], [5.69, 1.8, 32.46], [4.92, 2.34, 31.18], [3.52, 1.77, 31.18], [5.61, 0.3, 30.01], [5.76, 1.75, 30.12], [3.24, 8.18, 43.4], [5.22, 2.13, 43.4], [1.29, 0.26, 42.49], [1.33, 1.79, 42.49], [0.58, 2.32, 41.26], [7.88, 1.8, 41.26], [1.31, 0.25, 40.01], [1.31, 1.8, 40.01], [0.58, 2.32, 38.75], [7.88, 1.8, 38.75], [1.31, 0.25, 37.49], [1.31, 1.8, 37.49], [0.58, 2.32, 36.24], [7.88, 1.8, 36.24], [1.31, 0.25, 34.98], [1.31, 1.8, 34.98], [0.58, 2.32, 33.72], [7.88, 1.8, 33.72], [1.3, 0.25, 32.46], [1.31, 1.8, 32.46], [0.55, 2.34, 31.16], [7.9, 1.78, 31.15], [1.23, 0.32, 30.12], [1.4, 1.74, 30.09], [-1.13, 8.18, 43.4], [0.84, 2.13, 43.4], [1.29, 6.46, 42.49], [1.33, 7.98, 42.49], [3.5, 0.25, 41.26], [-0.88, 7.99, 41.26], [1.31, 6.44, 40.01], [1.31, 7.99, 40.01], [3.5, 0.25, 38.75], [-0.88, 7.99, 38.75], [1.31, 6.44, 37.49], [1.31, 7.99, 37.49], [3.5, 0.25, 36.24], [-0.88, 7.99, 36.24], [1.31, 6.44, 34.98], [1.31, 7.99, 34.98], [3.5, 0.25, 33.72], [-0.88, 7.99, 33.72], [1.32, 6.44, 32.46], [1.32, 7.98, 32.47], [3.48, 0.26, 31.18], [-0.85, 7.97, 31.18], [1.22, 6.49, 30.07], [1.4, 7.91, 30.14], [1.79, 6.11, 43.4], [3.76, 0.07, 43.4], [4.21, 4.39, 42.49], [4.25, 5.92, 42.49], [3.5, 6.45, 41.26], [2.04, 5.93, 41.26], [4.23, 4.38, 40.01], [4.23, 5.93, 40.01], [3.5, 6.44, 38.75], [2.04, 5.93, 38.75], [4.23, 4.38, 37.49], [4.23, 5.93, 37.49], [3.5, 6.44, 36.24], [2.04, 5.93, 36.24], [4.23, 4.38, 34.98], [4.23, 5.93, 34.98], [3.5, 6.44, 33.72], [2.04, 5.93, 33.72], [4.22, 4.38, 32.48], [4.23, 5.93, 32.46], [3.51, 6.43, 31.2], [2.08, 5.89, 31.17], [4.14, 4.42, 30.13], [4.31, 5.88, 29.82], [4.7, 4.05, 43.4], [3.76, 6.26, 43.4], [5.67, 6.46, 42.49], [5.71, 7.98, 42.49], [7.88, 0.25, 41.26], [3.5, 7.99, 41.26], [5.69, 6.44, 40.01], [5.69, 7.99, 40.01], [7.88, 0.25, 38.75], [3.5, 7.99, 38.75], [5.69, 6.44, 37.49], [5.69, 7.99, 37.49], [7.88, 0.25, 36.24], [3.5, 7.99, 36.24], [5.69, 6.44, 34.98], [5.69, 7.99, 34.98], [7.88, 0.25, 33.72], [3.5, 7.99, 33.72], [5.68, 6.45, 32.47], [5.68, 8.0, 32.45], [7.85, 0.27, 31.14], [3.53, 7.97, 31.15], [5.64, 6.53, 30.09], [5.79, 7.95, 30.04], [6.16, 6.11, 43.4], [8.14, 0.07, 43.4], [-0.17, 4.39, 42.49], [-0.13, 5.92, 42.49], [-0.88, 6.45, 41.26], [6.42, 5.93, 41.26], [-0.15, 4.38, 40.01], [-0.15, 5.93, 40.01], [-0.88, 6.44, 38.75], [6.42, 5.93, 38.75], [-0.15, 4.38, 37.49], [-0.15, 5.93, 37.49], [-0.88, 6.44, 36.24], [6.42, 5.93, 36.24], [-0.15, 4.38, 34.98], [-0.15, 5.93, 34.98], [-0.88, 6.44, 33.72], [6.42, 5.93, 33.72], [-0.15, 4.38, 32.46], [-0.15, 5.93, 32.46], [-0.92, 6.47, 31.18], [6.41, 5.93, 31.19], [-0.24, 4.45, 30.08], [-0.08, 5.87, 30.13], [0.33, 4.05, 43.4], [-0.62, 6.26, 43.4], [2.75, 2.33, 42.49], [2.79, 3.85, 42.49], [2.04, 4.38, 41.26], [0.58, 3.86, 41.26], [2.77, 2.32, 40.01], [2.77, 3.86, 40.01], [2.04, 4.38, 38.75], [0.58, 3.86, 38.75], [2.77, 2.32, 37.49], [2.77, 3.86, 37.49], [2.04, 4.38, 36.24], [0.58, 3.86, 36.24], [2.77, 2.32, 34.98], [2.77, 3.86, 34.98], [2.04, 4.38, 33.72], [0.58, 3.86, 33.72], [2.76, 2.31, 32.47], [2.77, 3.86, 32.47], [2.03, 4.39, 31.19], [0.6, 3.85, 31.17], [2.68, 2.35, 30.12], [2.85, 3.79, 30.05], [3.24, 1.98, 43.4], [2.3, 4.2, 43.4], [7.13, 2.33, 42.49], [7.17, 3.85, 42.49], [6.42, 4.38, 41.26], [4.96, 3.86, 41.26], [7.15, 2.32, 40.01], [7.15, 3.86, 40.01], [6.42, 4.38, 38.75], [4.96, 3.86, 38.75], [7.15, 2.32, 37.49], [7.15, 3.86, 37.49], [6.42, 4.38, 36.24], [4.96, 3.86, 36.24], [7.15, 2.32, 34.98], [7.15, 3.86, 34.98], [6.42, 4.38, 33.72], [4.96, 3.86, 33.72], [7.14, 2.32, 32.46], [7.15, 3.86, 32.46], [6.37, 4.42, 31.18], [4.96, 3.87, 31.21], [7.04, 2.39, 30.09], [7.22, 3.81, 30.13], [7.62, 1.98, 43.4], [6.68, 4.2, 43.4]], "largest_force_eV_per_A": 0.14}, "notes_on_the_results": {"warnings": ["Bi₁₂GeO₂₀'s bare levels, and so the dipole, are those of its partly filled plane, and may be far from a real surface's. So may the line-up, where the crystals hardly bond.", "Alone, the slab of C has states deep in its gap, as a face that isn't fully reconstructed does. Its bare levels, the dipole and the work may therefore be far from a real surface's, and so may the line-up where the crystals hardly bond.", "The joined cell has next to no gap in r²SCAN, so the offsets depend on how the states there are filled.", "The joined cell has rearranged, moving an atom of O in Bi₁₂GeO₂₀ by 1.6 Å, and another search could end elsewhere.", "The comparison with measurements had no search of the whole zone, and took every spin–orbit shift from r²SCAN, so it doesn't test how the edges of Bi₁₂GeO₂₀ are found here."], "why_null": "Values of bare_ionisation_energy_eV, bare_electron_affinity_eV, valence_offset_eV, conduction_offset_eV, work_of_separation_J_per_m2, interface_dipole_eV and alignment that aren't known to be sound are left out."}, "run_times": ["structure search with the learned potential PET-MAD and D3 (291 atoms): 1,284 s on 16 vCPUs (AMD EPYC).", "r²SCAN+rVV10 potentials and edges of a bulk crystal in our DFT code, 2 runs (2 to 33 atoms): 7 to 10 s each on 16 vCPUs (AMD EPYC).", "HSE06 band edges of a bulk crystal in our DFT code (33 atoms): 19 s on 60 vCPUs (AMD EPYC).", "HSE06 band edges of a bulk crystal in our DFT code (2 atoms): 4 s on 16 vCPUs (AMD EPYC).", "r²SCAN+rVV10 relaxation of a slab in our DFT code, 4 runs (99 to 291 atoms): 84 to 1,267 s each on 16 vCPUs (AMD EPYC).", "r²SCAN+rVV10 single point of a slab in our DFT code (291 atoms): 184 s on 60 vCPUs (Intel Xeon).", "r²SCAN+rVV10 single point of a slab in our DFT code, 2 runs (99 to 192 atoms): 99 to 129 s each on 16 vCPUs (AMD EPYC, Intel Xeon).", "HSE06 band edges of Bi₁₂GeO₂₀, at listed points and over the zone, in our DFT code (33 atoms): 41 s on 16 vCPUs (AMD EPYC).", "HSE06 band edges of Bi₁₂GeO₂₀ over the zone, without and with spin–orbit coupling, each started from r²SCAN, in our DFT code (33 atoms): 782 s on 16 vCPUs (Intel Xeon).", "HSE06 band edges of C, at listed points and over the zone, in our DFT code (2 atoms): 6 s on 16 vCPUs (AMD EPYC)."]}